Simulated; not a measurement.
{"material": "Pmmn Cu₃Ge(100) on Pmc2₁ AlInN₂(110) [wurtzite (10-10)]", "family": "metals on semiconductors and insulators", "design": {"substrate": "AlInN2", "film": "Cu3Ge", "fit": 1}, "method": "One abrupt interface between two stoichiometric slabs in vacuum, at 0 K, with the film strained to the substrate. Indices are on the axes of each space group's standard setting. Each crystal was relaxed beforehand in r²SCAN+rVV10 in VASP. The learned potential PET-MAD ranked its faces and endings, and with D3 chose the arrangement, and but for magnetic metals and some other magnets set the film's thinning and inner displacements and each slab's far face, which DFT holds as they are. r²SCAN+rVV10 in our DFT code (PAW, 480 eV, dipole correction) relaxed up to 6 Å on each side of the interface, and the same atoms of each slab alone, for up to three pairs of endings. The values are those of the pair with the highest work of separation less the cost of its two cuts, which is the potential's less what the bare slabs gain in DFT. Band edges are those of the unstrained bulk crystals in HSE06, plus any spin–orbit shift from r²SCAN in VASP, lined up by the atoms' potentials in each slab's middle, and followed to the interface along any field there.", "check_against_measurements": {"summary": "The barriers were compared with published measurements on 249 pairs, whatever face was measured and with a pair's two barriers related by its measured gap, and were 0.45 eV off for electrons and 0.53 for holes (root mean square), with the largest misses on wide gaps. Their differences between two substrates under one metal beat predicting none, though for electrons only narrowly without the gaps of over 5 eV, but those between two metals on one substrate didn't: they were 0.44 eV off against 0.38, though 70% of those measured at 0.2 eV or more had the right sign. The works were compared with those of 62 pairs, mostly from liquid drops on ceramics or glass and then raised by 28% (the median by which the solid metals' calculated surface energies exceed their liquids' measured surface tensions), and were 0.76 J/m² too high on average, most of all on nitrides, SiC and diamond, and their differences were worse than predicting none (1.04 against 0.54 J/m²). The dipole is unchecked. Where two metals' barriers were calculated to differ by 0.65 eV or more, the measured difference was typically a third of that, so a ranking of metals is the calculation's, and may not hold in real contacts. The 25 electron barriers that were calculated at 0.6 eV or less, with 1.5 eV or more for holes, were 0.5 eV too low on average. About a fifth of the library was added after this comparison: most of its magnets, ordered alloys and semimetals, every crystal of over 24 atoms, and those with Pr, Nd or a noble gas. Eleven electron barriers with those metals, seven of them Cr's, were then 0.77 eV off, or 0.43 without Cr on BN, which was 2.2 eV too low. Three more were stopped unfinished.", "properties": {"electron barrier": {"bar": "missed, with an error in a change of substrate of 0.63 eV, against a bar of 0.40 and 1.31 for predicting no change", "least_change_taken_as_resolved": "0.65 eV"}, "hole barrier": {"bar": "missed, with an error in a change of substrate of 0.80 eV, against a bar of 0.40 and 1.71 for predicting no change", "least_change_taken_as_resolved": "0.8 eV"}}, "failed": {"a barrier's change between two metals on one substrate": "an error of 0.44 eV, against a bar of 0.40 and 0.38 for predicting no change", "work of separation": "an error in a change of 1.04 J/m², against a bar of 0.45 and 0.54 for predicting no change"}}, "known_limit": "Against measurements of liquid metals on crystals with a gap, this method's works of separation did worse than predicting no change. They are those of ideal, clean faces, and can be many times the measured ones, above all on diamond, SiC and nitrides.", "warnings": ["AlInN₂ is a small ordered cell, which stands for a crystal whose mixed atoms are usually disordered. Its gap and band edges may differ from a random one's by a few tenths of an eV.", "Nothing tests how far the two crystals would react in time, or whether this interface could be grown. Other faces, endings or oxygen contents can give very different values."], "substrate": {"formula": "AlInN2", "space_group": "Pmc2_1", "lattice_lengths_A": [3.288, 5.762, 5.368], "face": "(110)", "cells_in_the_ending": 1, "outer_planes_before_relaxing": "AlInN₂, AlInN₂ at 1.0 Å, AlInN₂ at 2.9 Å", "on_the_relaxed_bare_face": "each element's outermost atom lies at a depth of 0.0 Å for N, 0.0 Å for In and 0.3 Å for Al", "hse06_gap_eV": 2.51, "r2scan_rvv10_gap_without_spin_orbit_coupling_eV": 1.75, "spin_orbit_coupling_included": true, "bare_ionisation_energy_eV": 6.1, "bare_electron_affinity_eV": 3.59}, "film": {"formula": "Cu3Ge", "space_group": "Pmmn", "lattice_lengths_A": [4.158, 5.218, 4.519], "face": "(100)", "cells_in_the_ending": 1, "outer_planes_before_relaxing": "Cu₃Ge, Cu₃Ge at 2.1 Å", "on_the_relaxed_bare_face": "each element's outermost atom lies at a depth of 0.0 Å for Ge and 0.1 Å for Cu", "note": "The lattice lengths are the unstrained crystal's, and the bare levels the strained film's.", "bare_work_function_eV": 4.92}, "fit": "3 cells of Cu₃Ge(100) on 2 of AlInN₂(110), with [010] along [001], in 71.2 Å² and 184 atoms; the film is strained by +2.9% and −2.1% in the plane and −0.2% along its normal", "values": {"electron_barrier_eV": 0.63, "hole_barrier_eV": 1.89, "work_of_separation_J_per_m2": 1.71, "shortest_distance_across_A": 1.99, "interface_dipole_eV": 0.71}, "standard_errors": {}, "definitions": {"electron_barrier_eV": "The substrate's conduction edge less the Fermi level.", "hole_barrier_eV": "The Fermi level less the substrate's valence edge.", "work_of_separation_J_per_m2": "The energy to part the interface into two relaxed slabs, with the film still strained.", "shortest_distance_across_A": "The shortest distance between an atom of the substrate and one of the film.", "interface_dipole_eV": "How far joining raises the film's levels against the substrate's, from where a common vacuum level puts them."}, "search": ["the learned potential PET-MAD, with D3's dispersion, relaxed 32 placings, and has a work of separation of 1.84 J/m² for this one", "AlInN₂ ends, before relaxing and in one cell of its face, in AlInN₂, AlInN₂ at 1.0 Å, AlInN₂ at 2.9 Å", "Cu₃Ge ends, before relaxing and in one cell of its face, in Cu₃Ge, Cu₃Ge at 2.1 Å", "AlInN₂'s indices are on its ordered cell's axes, and its (110) is the (10-10) face of its parent wurtzite"], "other_endings": [], "bonding": "shortest distance across 1.99 Å (Ge–N, the film's atom first); contacts within 1.17 times their covalent radii and 0.7 Å of both atoms' shortest: Ge–N 2.8 per nm² at 1.99 Å, Cu–N 2.8 per nm² at 2.06 Å, Cu–In 8.4 per nm² at 2.51–3.19 Å, Cu–Al 4.2 per nm² at 2.54–2.74 Å", "structure": {"cell_A": [[5.368, 0.0, 0.0], [0.0, 13.268, 0.0], [0.0, 0.0, 44.8]], "symbols": "N In Al N N Al In N N In Al N N Al In N N In Al N N Al In N N In Al N N Al In N N In Al N N Al In N N In Al N N Al In N N In Al N N Al In N N In Al N N Al In N N In Al N N Al In N N In Al N N Al In N N In Al N N Al In N N In Al N N Al In N N In Al N N Al In N N In Al N N Al In N Cu Cu Cu Ge Cu Cu Cu Ge Cu Cu Cu Ge Cu Cu Cu Ge Cu Cu Cu Ge Cu Cu Cu Ge Cu Cu Cu Ge Cu Cu Cu Ge Cu Cu Cu Ge Cu Cu Cu Ge Cu Cu Cu Ge Cu Cu Cu Ge Cu Cu Cu Ge Cu Cu Cu Ge Cu Cu Cu Ge Cu Cu Cu Ge Cu Cu Cu Ge Cu Cu Cu Ge", "substrate_atoms": 112, "positions_from_the_learned_potential_A": [[4.82, 4.43, 7.03], [2.78, 4.37, 7.06], [2.8, 0.99, 7.33], [4.52, 0.83, 7.02], [1.85, 6.12, 7.76], [5.33, 6.02, 7.83], [5.32, 2.57, 7.82], [2.12, 2.56, 7.99], [4.87, 6.08, 9.75], [2.69, 5.98, 9.82], [2.7, 2.61, 9.86], [4.57, 2.47, 9.88], [1.89, 1.12, 10.65], [5.37, 1.01, 10.73], [5.35, 4.24, 10.75], [2.16, 4.17, 10.82], [4.87, 1.07, 12.59], [2.69, 1.0, 12.63], [2.7, 4.24, 12.67], [4.57, 4.1, 12.75], [1.89, 2.76, 13.51], [0.01, 2.63, 13.59], [0.0, 5.87, 13.63], [2.19, 5.8, 13.67], [4.87, 2.69, 15.44], [2.69, 2.63, 15.48], [2.7, 5.87, 15.53], [4.57, 5.73, 15.6], [1.89, 4.39, 16.37], [0.01, 4.26, 16.44], [0.0, 0.86, 16.49], [2.19, 0.8, 16.53], [4.87, 4.32, 18.3], [2.69, 4.26, 18.34], [2.7, 0.86, 18.38], [4.57, 0.73, 18.46], [1.89, 6.02, 19.22], [0.01, 5.89, 19.3], [0.0, 2.49, 19.34], [2.19, 2.43, 19.38], [4.86, 5.96, 21.15], [2.68, 5.88, 21.19], [2.69, 2.48, 21.23], [4.57, 2.38, 21.32], [1.87, 1.03, 22.1], [5.36, 0.88, 22.13], [5.36, 4.15, 22.18], [2.17, 4.05, 22.2], [4.78, 0.93, 23.96], [2.61, 0.89, 24.13], [2.66, 4.08, 24.04], [4.54, 4.03, 24.18], [1.8, 2.7, 24.95], [5.35, 2.49, 24.83], [5.32, 5.81, 25.14], [2.15, 5.64, 24.95], [4.82, 11.07, 7.03], [2.78, 11.0, 7.06], [2.8, 7.62, 7.33], [4.52, 7.46, 7.02], [1.85, 12.76, 7.76], [5.33, 12.66, 7.83], [5.32, 9.2, 7.82], [2.12, 9.2, 7.99], [4.87, 12.71, 9.75], [2.69, 12.61, 9.82], [2.7, 9.25, 9.86], [4.57, 9.11, 9.88], [1.89, 7.75, 10.65], [5.37, 7.64, 10.73], [5.35, 10.87, 10.75], [2.16, 10.8, 10.82], [4.87, 7.7, 12.59], [2.69, 7.63, 12.63], [2.7, 10.87, 12.67], [4.57, 10.74, 12.75], [1.89, 9.4, 13.51], [0.01, 9.26, 13.59], [0.0, 12.5, 13.63], [2.19, 12.43, 13.67], [4.87, 9.33, 15.44], [2.69, 9.26, 15.48], [2.7, 12.5, 15.53], [4.57, 12.37, 15.6], [1.89, 11.03, 16.37], [0.01, 10.89, 16.44], [0.0, 7.5, 16.49], [2.19, 7.43, 16.53], [4.87, 10.96, 18.3], [2.69, 10.89, 18.34], [2.7, 7.5, 18.38], [4.57, 7.36, 18.46], [1.89, 12.66, 19.22], [0.01, 12.52, 19.3], [0.0, 9.13, 19.34], [2.19, 9.06, 19.38], [4.85, 12.59, 21.15], [2.67, 12.54, 21.2], [2.71, 9.12, 21.22], [4.59, 9.01, 21.32], [1.91, 7.65, 22.11], [0.03, 7.52, 22.12], [0.01, 10.79, 22.18], [2.18, 10.67, 22.2], [4.88, 7.57, 23.97], [2.71, 7.52, 24.08], [2.69, 10.77, 24.03], [4.57, 10.63, 24.17], [1.92, 9.31, 25.0], [0.03, 9.13, 24.88], [5.27, 12.44, 25.13], [2.06, 12.27, 24.91], [2.79, 12.61, 37.63], [4.17, 10.4, 37.64], [1.42, 10.4, 37.64], [0.11, 12.59, 37.78], [0.11, 9.67, 35.57], [4.17, 11.93, 35.59], [1.41, 11.93, 35.59], [2.79, 9.77, 35.63], [2.79, 12.66, 33.55], [4.13, 10.43, 33.54], [1.45, 10.43, 33.54], [0.11, 12.6, 33.51], [0.15, 9.71, 31.48], [4.13, 11.95, 31.49], [1.46, 11.87, 31.44], [2.76, 9.75, 31.45], [2.76, 12.62, 29.39], [4.11, 10.44, 29.51], [1.44, 10.46, 28.93], [0.18, 12.6, 29.44], [5.05, 9.52, 27.37], [4.3, 11.88, 27.49], [1.88, 11.98, 26.93], [2.63, 9.51, 26.84], [2.79, 3.77, 37.63], [4.17, 1.56, 37.64], [1.42, 1.55, 37.64], [0.11, 3.74, 37.78], [0.11, 0.83, 35.57], [4.17, 3.09, 35.59], [1.41, 3.08, 35.59], [2.79, 0.93, 35.63], [2.79, 3.81, 33.55], [4.13, 1.59, 33.54], [1.45, 1.59, 33.54], [0.11, 3.75, 33.51], [0.16, 0.85, 31.49], [4.12, 3.08, 31.47], [1.47, 3.07, 31.44], [2.78, 0.89, 31.48], [2.78, 3.8, 29.22], [4.16, 1.55, 29.5], [1.5, 1.62, 29.35], [0.13, 3.7, 29.4], [0.14, 0.84, 27.35], [4.23, 3.0, 27.29], [1.58, 2.98, 26.97], [2.94, 0.9, 27.43], [2.79, 8.19, 37.63], [4.17, 5.98, 37.64], [1.42, 5.98, 37.64], [0.11, 8.17, 37.78], [0.11, 5.25, 35.57], [4.17, 7.51, 35.59], [1.41, 7.51, 35.59], [2.79, 5.35, 35.63], [2.79, 8.23, 33.55], [4.13, 6.01, 33.54], [1.45, 6.01, 33.54], [0.11, 8.17, 33.51], [0.1, 5.26, 31.51], [4.1, 7.51, 31.52], [1.42, 7.49, 31.48], [2.77, 5.3, 31.47], [2.74, 8.24, 29.4], [4.08, 6.01, 29.53], [1.44, 5.99, 29.47], [0.01, 8.18, 29.47], [5.37, 5.22, 27.58], [3.99, 7.32, 27.32], [1.27, 7.47, 27.48], [2.59, 5.35, 26.86]], "relaxed_positions_A": [[4.82, 4.43, 7.03], [2.78, 4.37, 7.06], [2.8, 0.99, 7.33], [4.52, 0.83, 7.02], [1.85, 6.12, 7.76], [5.33, 6.02, 7.83], [5.32, 2.57, 7.82], [2.12, 2.56, 7.99], [4.87, 6.08, 9.75], [2.69, 5.98, 9.82], [2.7, 2.61, 9.86], [4.57, 2.47, 9.88], [1.89, 1.12, 10.65], [5.37, 1.01, 10.73], [5.35, 4.24, 10.75], [2.16, 4.17, 10.82], [4.87, 1.07, 12.59], [2.69, 1.0, 12.63], [2.7, 4.24, 12.67], [4.57, 4.1, 12.75], [1.89, 2.76, 13.51], [0.01, 2.63, 13.59], [0.0, 5.87, 13.63], [2.19, 5.8, 13.67], [4.87, 2.69, 15.44], [2.69, 2.63, 15.48], [2.7, 5.87, 15.53], [4.57, 5.73, 15.6], [1.89, 4.39, 16.37], [0.01, 4.26, 16.44], [0.0, 0.86, 16.49], [2.19, 0.8, 16.53], [4.87, 4.32, 18.3], [2.69, 4.26, 18.34], [2.7, 0.86, 18.38], [4.57, 0.73, 18.46], [1.89, 6.02, 19.22], [0.01, 5.89, 19.3], [0.0, 2.49, 19.34], [2.19, 2.43, 19.38], [4.87, 5.96, 21.15], [2.68, 5.89, 21.2], [2.68, 2.48, 21.23], [4.56, 2.38, 21.31], [1.87, 1.03, 22.11], [5.36, 0.88, 22.14], [5.36, 4.14, 22.2], [2.16, 4.05, 22.19], [4.77, 0.94, 23.96], [2.59, 0.9, 24.16], [2.65, 4.08, 24.04], [4.52, 4.04, 24.19], [1.77, 2.71, 24.95], [5.32, 2.5, 24.87], [5.31, 5.82, 25.15], [2.13, 5.65, 24.93], [4.82, 11.07, 7.03], [2.78, 11.0, 7.06], [2.8, 7.62, 7.33], [4.52, 7.46, 7.02], [1.85, 12.76, 7.76], [5.33, 12.66, 7.83], [5.32, 9.2, 7.82], [2.12, 9.2, 7.99], [4.87, 12.71, 9.75], [2.69, 12.61, 9.82], [2.7, 9.25, 9.86], [4.57, 9.11, 9.88], [1.89, 7.75, 10.65], [5.37, 7.64, 10.73], [5.35, 10.87, 10.75], [2.16, 10.8, 10.82], [4.87, 7.7, 12.59], [2.69, 7.63, 12.63], [2.7, 10.87, 12.67], [4.57, 10.74, 12.75], [1.89, 9.4, 13.51], [0.01, 9.26, 13.59], [0.0, 12.5, 13.63], [2.19, 12.43, 13.67], [4.87, 9.33, 15.44], [2.69, 9.26, 15.48], [2.7, 12.5, 15.53], [4.57, 12.37, 15.6], [1.89, 11.03, 16.37], [0.01, 10.89, 16.44], [0.0, 7.5, 16.49], [2.19, 7.43, 16.53], [4.87, 10.96, 18.3], [2.69, 10.89, 18.34], [2.7, 7.5, 18.38], [4.57, 7.36, 18.46], [1.89, 12.66, 19.22], [0.01, 12.52, 19.3], [0.0, 9.13, 19.34], [2.19, 9.06, 19.38], [4.85, 12.59, 21.15], [2.67, 12.54, 21.21], [2.7, 9.12, 21.22], [4.58, 9.01, 21.32], [1.9, 7.66, 22.11], [0.02, 7.52, 22.12], [0.01, 10.79, 22.2], [2.18, 10.67, 22.2], [4.87, 7.59, 23.97], [2.7, 7.53, 24.09], [2.68, 10.77, 24.03], [4.56, 10.64, 24.18], [1.92, 9.31, 25.0], [0.03, 9.14, 24.9], [5.25, 12.45, 25.16], [2.03, 12.26, 24.91], [2.82, 12.62, 37.67], [4.19, 10.4, 37.69], [1.44, 10.4, 37.68], [0.13, 12.59, 37.83], [0.13, 9.68, 35.62], [4.19, 11.94, 35.64], [1.44, 11.93, 35.63], [2.82, 9.78, 35.67], [2.82, 12.66, 33.6], [4.15, 10.44, 33.59], [1.48, 10.44, 33.59], [0.13, 12.6, 33.56], [0.15, 9.72, 31.5], [4.14, 11.95, 31.51], [1.46, 11.88, 31.46], [2.77, 9.76, 31.48], [2.77, 12.62, 29.4], [4.12, 10.44, 29.53], [1.45, 10.45, 29.02], [0.2, 12.59, 29.41], [5.07, 9.53, 27.39], [4.26, 11.87, 27.49], [1.84, 11.97, 26.94], [2.6, 9.5, 26.86], [2.82, 3.77, 37.67], [4.19, 1.56, 37.69], [1.44, 1.56, 37.68], [0.13, 3.75, 37.83], [0.13, 0.83, 35.62], [4.19, 3.09, 35.64], [1.44, 3.09, 35.63], [2.82, 0.93, 35.67], [2.82, 3.81, 33.6], [4.15, 1.59, 33.59], [1.48, 1.59, 33.59], [0.13, 3.75, 33.56], [0.17, 0.86, 31.53], [4.15, 3.07, 31.49], [1.47, 3.07, 31.47], [2.8, 0.9, 31.51], [2.8, 3.77, 29.28], [4.17, 1.54, 29.51], [1.49, 1.63, 29.36], [0.13, 3.71, 29.4], [0.1, 0.86, 27.36], [4.21, 3.04, 27.32], [1.57, 3.0, 26.98], [2.93, 0.91, 27.43], [2.82, 8.19, 37.67], [4.19, 5.98, 37.69], [1.44, 5.98, 37.68], [0.13, 8.17, 37.83], [0.13, 5.25, 35.62], [4.19, 7.51, 35.64], [1.44, 7.51, 35.63], [2.82, 5.36, 35.67], [2.82, 8.24, 33.6], [4.15, 6.01, 33.59], [1.48, 6.01, 33.59], [0.13, 8.18, 33.56], [0.12, 5.27, 31.55], [4.14, 7.51, 31.56], [1.44, 7.5, 31.51], [2.79, 5.31, 31.52], [2.77, 8.22, 29.45], [4.09, 6.0, 29.56], [1.46, 5.98, 29.51], [0.02, 8.16, 29.47], [5.38, 5.25, 27.59], [4.0, 7.33, 27.32], [1.33, 7.45, 27.51], [2.58, 5.36, 26.85]], "largest_force_eV_per_A": 0.04}, "run_times": ["structure search with the learned potential PET-MAD and D3 (184 atoms): 417 s on 16 vCPUs (AMD EPYC).", "r²SCAN+rVV10 potentials and edges of a bulk crystal in our DFT code (8 atoms): 5 s on 16 vCPUs (AMD EPYC).", "HSE06 band edges of a bulk crystal in our DFT code (8 atoms): 9 s on 16 vCPUs (AMD EPYC).", "r²SCAN+rVV10 relaxation of a slab in our DFT code, 3 runs (72 to 184 atoms): 84 to 943 s each on 16 vCPUs (AMD EPYC, Intel Xeon).", "r²SCAN+rVV10 single point of a slab in our DFT code (184 atoms): 619 s on 60 vCPUs (Intel Xeon).", "r²SCAN+rVV10 single point of a slab in our DFT code, 2 runs (72 to 112 atoms): 119 to 142 s each on 16 vCPUs (AMD EPYC, Intel Xeon)."]}